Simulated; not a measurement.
{"series": "Defects on a site of As in zinc-blende GaAs, at the charge +1", "what_changes": "the guest", "about": "These values are gathered from the members' own records, and the series may have further members that aren't given here. A pair of members is compared in the methods that have both. The methods disagree on it if two put it in opposite orders, each by more than any stated margin, and it's otherwise too close to tell if one is within that margin. Signs are counted likewise. A percentage is null where the mean size is within the margin. Agreement between methods doesn't show that they're right.", "quantities": [{"quantity": "the relaxation volume with the Fermi level tied to the conduction band's edge, in Å³", "methods_and_checks": ["Plane-wave PAW DFT, from supercells' stresses, with each method on its own lattice. Against measurements, and as a share of their mean size, HSE06 missed the volumes of 12 dopants in Si, Ge, GaAs and diamond by 20% on average, the pressure shifts of 16 levels in Si, Ge, GaAs and InP by 19%, and the traceless dipoles of 6 defects in Si and diamond by 26%, with every clear sign right. Most of those levels' shifts are largely the band's own. No other host was checked, and so no oxide or nitride."], "members": [{"member": "O on a site of As", "HSE06": 5.4, "DD-r²SCAN": 4.8, "r²SCAN": 4.4}, {"member": "S on a site of As", "HSE06": 16.8, "DD-r²SCAN": 16.4, "r²SCAN": 16.1}, {"member": "Se on a site of As", "HSE06": 22.9, "DD-r²SCAN": 22.3, "r²SCAN": 22.1}, {"member": "Te on a site of As", "HSE06": 32.5, "DD-r²SCAN": 32.0, "r²SCAN": 31.9}, {"member": "a vacancy of As", "HSE06": 11.9, "DD-r²SCAN": 11.1, "r²SCAN": 10.4}], "agreement": {"margin": 0.7, "all methods": {"on_each_member's_sign": {"agree": 5, "disagree": 0}, "on_each_pair's_order": {"agree": 10, "disagree": 0}}, "DD-r²SCAN against HSE06": {"on_each_member's_sign": {"agree": 5, "disagree": 0}, "on_each_pair's_order": {"agree": 10, "disagree": 0}, "mean_difference": -0.58, "mean_absolute_difference_as_percent_of_the_mean_size": 3.2, "mean_absolute_difference_in_changes_between_members_as_percent_of_their_mean_size": 1.4}, "r²SCAN against HSE06": {"on_each_member's_sign": {"agree": 5, "disagree": 0}, "on_each_pair's_order": {"agree": 10, "disagree": 0}, "mean_difference": -0.92, "mean_absolute_difference_as_percent_of_the_mean_size": 5.1, "mean_absolute_difference_in_changes_between_members_as_percent_of_their_mean_size": 3.2}}}]}